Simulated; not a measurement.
{"reaction": "SiH(CH3)3 + CH3CH2OH → SiH(CH3)2(OCH2CH3) + CH4", "what": "Protolysis in the gas: the CH3CH2O of CH3CH2OH takes the place of CH3 on Si, and that leaves with its H.", "about": "One reaction of two uncharged molecules in the gas. The first is a precursor for atomic layer or chemical vapour deposition, a fragment of one or the product of its earlier exchanges, and the other a co-reactant, etchant, by-product or radical that it may meet. Such reactions run where doses overlap, and are only analogues of those on a surface. The reaction was listed by rule, so the same pair may react faster in another way, and its molecules may never have been made. Each is taken as a monomer, though some, such as BH3 and many of Al's, dimerise. Formulas show which atoms are joined, and no multiple bonds.", "method": {"program": "PySCF 2.15.1, in Gaussian basis sets with density fitting. Elements beyond Kr have scalar-relativistic core potentials, and lighter ones no relativity.", "search": "The learned potential OrbMol-v2 searched each molecule's shapes, conformers and spins. It sought the path from random guesses with the bonds half made, and by drawing the free molecules together, and followed each saddle down on both sides. Isomers of one complex are taken to interconvert freely.", "structures": "The lowest few forms of each molecule and the lowest path's saddles were relaxed in ωB97X-D3(BJ), in def2-TZVP with def2-SVP on C and H. So were that path's intermediates, and the reactants' complex and the deepest one where the potential binds them by over 34 kJ/mol, in one whole spin. That functional also gave the harmonic vibrations (by finite differences), the dipoles, the Mayer bond orders and the Hirshfeld charges, whose free atoms are spherical, spin-restricted Hartree–Fock ones.", "energies": "Single points on those structures in def2-TZVPD, with no counterpoise correction. ωB97M-V is the main method, and each molecule has the spin that is lowest in it. Open shells are unrestricted, and so is a singlet saddle, pair's complex or molecule with a partly filled d shell, where ωB97X-D3(BJ) finds that lower. Those states were tested for stability only in that functional, from which the others start. The d⁰ molecules of Cr, Ru and Os were tested too, unless a doubt says otherwise, but are taken as open shells only where all four functionals prefer that by 8 kJ/mol or more, since exact exchange favours it. Other singlet molecules are restricted and untested. r²SCAN has no exact exchange, and usually puts barriers too low. Spin–orbit coupling is left out, but for the levels of free O, OH and halogen atoms, which are from separate first-order PBE0 runs in our DFT code.", "CCSD(T)": "On restricted Hartree–Fock orbitals with a frozen core, in def2-TZVPP, plus MP2's change on going to def2-QZVPP. It isn't extrapolated to a complete basis. Transition metals' outer s and p shells, and the d shells of Ga to Br and In to I, are correlated in these valence bases with no counterpoise correction, which overbinds their saddles and complexes (by up to 26 kJ/mol, or 39%, in a few tests in MP2).", "thermal_terms": "Ideal gases at 1 bar, of rigid rotors with unscaled harmonic vibrations, each in one conformer. The entropy of modes under about 100 cm⁻¹ is damped by Grimme's formula. All the methods share these terms.", "rates": "Transition-state theory from the free reactants over each saddle, with Eckart's tunnelling. That is in series with their meeting, as hard spheres 5 Å across, and with the products' parting, by detailed balance with such a meeting (or for a single product, with its falling apart at kT/h). They're forward rates, in the limit of high pressure, with any complex in a steady state. An error of 10 kJ/mol changes one eightfold at 300 °C. The shared entropies' error can be tenfold too, and isn't in the spread."}, "known_errors": ["Against measurements on small molecules, ωB97M-V missed three of our five marks. Its reaction enthalpies are off by 7 kJ/mol on average (8%) in 27 cases with no transition metal, which passed, and by 20 (24%) in 14 with one, which missed. Its 16 rates of abstraction are off threefold on average, which passed. Its 12 other rates are off twentyfold, and their changes between like cases by 106%, which missed. The worst are its only two of transition metals: Ti(NMe2)4 with NH3 is ten million times too slow, for no known reason, and Fe(CO)4 with H2, which changes spin, 20,000 times too fast. Its 20 activation energies are off by 7 kJ/mol (42%), which missed. In that order CCSD(T), which lacks that Ti case, is off by 6%, 16%, elevenfold, eightfold and 21%. Four more cases have no calculated rate. Nearly all the rates are of silanes and germanes, and none is of Mo, W, Ru, Rh or Ir, nor of an exchange between centres, a silylation, an addition to an oxo or a transfer of O.", "In 47 random cases with a rate, most of them small, a separate search from other random starts gave one over ten times higher in 1 (2%), by 300,000 times, and over ten times lower in 2.", "DFT refines only the potential's lowest saddle for a stage, unless that fails. "], "molecules": {"SiH(CH3)3": {"spin": "singlet", "reacting_bonds": ["Si–C 1.87 Å, order 1.11"], "charges_e": ["Si +0.36"], "dipole_D": 0.64, "symmetry_number": 3}, "CH3CH2OH": {"spin": "singlet", "reacting_bonds": ["H–O 0.96 Å, order 0.98"], "dipole_D": 1.66, "symmetry_number": 1}, "SiH(CH3)2(OCH2CH3)": {"spin": "singlet", "reacting_bonds": ["Si–O 1.65 Å, order 1.12"], "charges_e": ["Si +0.41"], "dipole_D": 0.86, "symmetry_number": 1}, "CH4": {"spin": "singlet", "reacting_bonds": ["H–C 1.10 Å, order 1.00"], "dipole_D": 0.0, "symmetry_number": 12}}, "reaction_enthalpy_at_298_K_kJ_mol": {"ωB97M-V": -106.9, "PW6B95-D3(BJ)": -107.9, "PBE0-D3(BJ)": -99.6, "r²SCAN-D4": -109.0, "CCSD(T)": -107.8, "range": "9.4 kJ/mol, 9% of their mean size", "signs": "agree"}, "of_which_zero_point_kJ_mol": -2.6, "reaction_entropy_at_298_K_J_mol_K": -14.2, "ωB97M-V_reaction_free_energy_at_1_bar_kJ_mol": {"100 °C": -100.9, "200 °C": -98.4, "300 °C": -95.6, "400 °C": -92.7}, "paths": [{"whole_spin": "singlet", "tries": 160, "path": "The lowest found. A lower one may exist.", "stages": [{"saddle_between": "the reactants' complex and the products' complex, by descents on the potential, whose saddle is like this one", "imaginary_mode_cm-1": "1029i", "enthalpy_over_the_free_reactants_at_298_K_kJ_mol": {"ωB97M-V": 170.3, "PW6B95-D3(BJ)": 171.8, "PBE0-D3(BJ)": 165.0, "r²SCAN-D4": 159.5, "CCSD(T)": 175.5, "range": "16.0 kJ/mol, 10% of their mean size", "signs": "agree"}, "of_which_zero_point_kJ_mol": -4.8, "entropy_at_298_K_J_mol_K": -159.0, "parting": ["Si–C 2.25 Å, order 0.64", "H–O 1.10 Å, order 0.57"], "forming": ["Si–O 1.87 Å, order 0.63", "H–C 1.52 Å, order 0.33"], "charge_on_the_first_reactants_atoms_e": -0.14, "structure_Å": "C 0.00 0.00 0.00; H -0.70 0.00 -0.85; H -0.51 0.48 0.85; H 0.12 -1.07 0.26; Si 1.39 1.44 -1.02; H 2.61 2.32 -1.25; C 1.36 0.49 -2.64; H 1.68 1.15 -3.46; H 2.08 -0.35 -2.60; H 0.37 0.07 -2.87; C 0.12 2.79 -0.77; H -0.92 2.45 -0.89; H 0.32 3.61 -1.48; H 0.22 3.21 0.25; C 4.48 -0.13 1.33; H 5.48 -0.55 1.12; H 3.96 -0.82 2.01; H 4.61 0.83 1.85; C 3.71 0.05 0.04; H 4.22 0.76 -0.64; H 3.58 -0.90 -0.49; O 2.41 0.61 0.31; H 1.49 0.02 0.32"}]}], "rates": {"°C": [100, 200, 300, 400], "log10_rate_constant_cm3_per_molecule_and_s": {"ωB97M-V": [-38.4, -33.4, -30.1, -27.8], "PW6B95-D3(BJ)": [-38.6, -33.6, -30.3, -27.9], "PBE0-D3(BJ)": [-37.6, -32.8, -29.6, -27.4], "r²SCAN-D4": [-36.8, -32.2, -29.1, -27.0], "CCSD(T)": [-39.1, -34.0, -30.6, -28.2], "range": [2.3, 1.8, 1.5, 1.2]}, "ωB97M-V_log10_chance_per_collision": [-29.0, -24.1, -20.8, -18.5], "ωB97M-V_limited_at_300_°C_by": "a saddle", "ωB97M-V_tunnelling_factor_at_the_highest_saddle": [2.1, 1.6, 1.3, 1.2]}, "run_times": ["search over shapes, conformers and spins, with the learned potential OrbMol-v2, 4 runs (5 to 18 atoms): 9 to 42 s each on 4 vCPUs (AMD EPYC, Intel Xeon).", "ωB97X-D3(BJ) relaxations and vibrations, and single points in four functionals, in PySCF, 3 runs (5 to 14 atoms): 15 to 213 s each on 4 vCPUs (AMD EPYC, Intel Xeon).", "ωB97X-D3(BJ) relaxations and vibrations, and single points in four functionals, in PySCF (18 atoms): 807 s on 8 vCPUs (AMD EPYC).", "search for a reaction's path, with the learned potential OrbMol-v2, 2 runs (23 atoms): 786 to 841 s each on 16 vCPUs (AMD EPYC).", "ωB97X-D3(BJ) saddle search and vibrations, and single points in four functionals, in PySCF (23 atoms): 1,132 s on 8 vCPUs (AMD EPYC).", "CCSD(T) in a triple-zeta basis, and MP2 in that and a quadruple-zeta one, in PySCF (23 atoms): 7,527 s on 32 vCPUs (AMD EPYC).", "CCSD(T) in a triple-zeta basis, and MP2 in that and a quadruple-zeta one, in PySCF (14 atoms): 525 s on 8 vCPUs (Intel Xeon).", "CCSD(T) in a triple-zeta basis, and MP2 in that and a quadruple-zeta one, in PySCF, 2 runs (5 to 9 atoms): 7 to 73 s each on 4 vCPUs (AMD EPYC, Intel Xeon).", "CCSD(T) in a triple-zeta basis, and MP2 in that and a quadruple-zeta one, in PySCF (18 atoms): 1,177 s on 16 vCPUs (AMD EPYC)."]}